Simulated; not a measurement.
{"formula": "TaPdTe5", "space_group": "Cmcm", "property": "plasma frequency and Fermi velocity", "method": {"name": "r²SCAN+rVV10", "program": "The DFT code and BoltzTraP2 26.3.1", "known_error": "In our tests on 28 metals, its plasma frequencies missed the measured ones by 13% in the median and were mostly too high, most of all in the magnets Fe and FeSn, at 1.7 and 2.6 times the measured."}, "notes": ["BoltzTraP2 interpolated the bands from 1831 irreducible k-points. The sums over the Fermi surface are at 300 K, without spin–orbit coupling. The plasma frequency is Drude's, unscreened. All electrons are taken to have one mean free path λ, which isn't calculated. Correlations that make electrons heavier are left out."], "structure": {"cell": {"a": 3.718, "b": 13.598, "c": 15.562}, "sites": [["Pd", "4a", 0, 0, 0], ["Ta", "4c", 0, 0.4877, 0.25], ["Te", "4c", 0, 0.8308, 0.25], ["Te", "8f", 0, 0.0985, 0.15], ["Te", "8f", 0, 0.3905, 0.0815]], "relaxed_in": "r²SCAN+rVV10", "starting_structure": "a guess, made by putting other elements into another crystal's structure, and relaxing or resizing it with learned potentials"}, "values": {"plasma_frequency_eV": 3.43, "rms_fermi_velocity_1e5_m_per_s": 7.48, "resistivity_times_mean_free_path_1e-16_ohm_m2": 33.1, "lowest_plasma_frequency_eV": 0.92, "highest_plasma_frequency_eV": 4.5, "resistivity_times_mean_free_path_along_best_axis_1e-16_ohm_m2": 21.2, "resistivity_times_mean_free_path_along_worst_axis_1e-16_ohm_m2": 303}, "ground_state": {"method": "r²SCAN+rVV10", "program": "dft", "energy_above_hull_meV_per_atom": 0, "magnetic_order": "none"}, "notes_on_the_results": {"notes": ["The plasma frequency is 4.50 eV along a, 3.77 along c and 0.92 along b, with a root mean square of 3.43. On their own k-mesh, these sums have 0.23 states per eV and atom at the Fermi level.", "The resistivity times λ is 21.2 × 10⁻¹⁶ Ω m² along a, 25.0 along c and 303 along b, with a harmonic mean of 33.1."]}, "run_times": {"this_property": ["r²SCAN+rVV10 single point with band energies, 10 runs (14 atoms, 225 k-points): from 19 s (bands at 54 k-points) to 63 s (bands at 915 k-points) on 16 vCPUs, summing to 6.5 min.", "BoltzTraP2, band interpolation and Boltzmann transport, 5 runs (14 atoms, 7 bands): from 3 s (54 irreducible k-points) to 18 s (1,831 irreducible k-points) on 4 vCPUs (AMD EPYC), summing to 37 s.", "Together these used 1.8 vCPU-hours."]}}